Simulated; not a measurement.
{"material": "C2/c SrGeO₃(11-1) on P6₃mc InN(10-10)", "family": "junctions of semiconductors and insulators", "design": {"substrate": "InN", "film": "SrGeO3", "fit": 1}, "method": "One abrupt interface between two stoichiometric slabs in vacuum, at 0 K, with the film strained to the substrate. Indices are on the axes of each space group's standard setting. Each crystal was relaxed beforehand in r²SCAN+rVV10 in VASP. The learned potential PET-MAD ranked its faces and endings, and with D3 chose the arrangement, and but for magnetic metals and some other magnets set the film's thinning and inner displacements and each slab's far face, which DFT holds as they are. r²SCAN+rVV10 in our DFT code (PAW, 480 eV, dipole correction) relaxed up to 6 Å on each side of the interface, and the same atoms of each slab alone, for up to three pairs of endings. The values are those of the pair with the highest work of separation less the cost of its two cuts, which is the potential's less what the bare slabs gain in DFT. Band edges are those of the unstrained bulk crystals in HSE06, plus any spin–orbit shift from r²SCAN in VASP, lined up by the atoms' potentials in each slab's middle, and followed to the interface along any field there.", "check_against_measurements": {"summary": "The valence offsets were compared with published measurements on 103 pairs, whatever face was measured, and the conduction offsets on 40, many of them derived from measured gaps. They were 0.91 and 0.93 eV off (root mean square). Half of the valence offsets were within 0.38 eV, but 19 missed by over 1 eV, and the worst by 3.9 eV. Sorted afterwards, those with a face that is said to be made neutral by a partly filled plane, or with a warning of a field, did no better than predicting no change, and those with a gap of over 6 eV were about 1.2 eV off. The work and the dipole are unchecked. About a fifth of the library was added after this comparison: most of its magnets, ordered alloys and semimetals, every crystal of over 24 atoms, and those with Pr, Nd or a noble gas.", "properties": {"valence offset": {"bar": "missed, with a mean error in a change of 0.92 eV, against a bar of 0.35 and 1.76 for predicting no change", "least_change_taken_as_resolved": "0.95 eV"}, "conduction offset": {"bar": "missed, with a mean error in a change of 0.70 eV, against a bar of 0.35 and 1.42 for predicting no change", "least_change_taken_as_resolved": "0.95 eV"}}}, "warnings": ["Only those faces of SrGeO₃ that have small cells were tried, so it may have one of lower energy.", "Nothing tests how far the two crystals would react in time, or whether this interface could be grown. Other faces, endings or oxygen contents can give very different values."], "caution": "Some of these results are doubtful; see the notes after them.", "substrate": {"formula": "InN", "space_group": "P6_3mc", "lattice_lengths_A": [3.54, 3.54, 5.723], "face": "(10-10)", "cells_in_the_ending": 1, "outer_planes_before_relaxing": "InN, InN at 1.0 Å", "on_the_relaxed_bare_face": "each element's outermost atom lies at a depth of 0.0 Å for N and 0.3 Å for In", "hse06_gap_eV": 0.68, "r2scan_rvv10_gap_without_spin_orbit_coupling_eV": 0.04, "spin_orbit_coupling_included": true, "bare_ionisation_energy_eV": 5.9, "bare_electron_affinity_eV": 5.22}, "film": {"formula": "SrGeO3", "space_group": "C2/c", "lattice_lengths_A": [12.496, 7.228, 11.258], "face": "(11-1)", "cells_in_the_ending": 1, "outer_planes_before_relaxing": "O, GeO₂ at 1.2 Å, Sr₂ at 1.7 Å, O₂ at 2.0 Å (the cut goes through a plane of Sr₂O₂, and leaves it partly filled, with O)", "on_the_relaxed_bare_face": "each element's outermost atom lies at a depth of 0.0 Å for O, 0.9 Å for Ge and 1.6 Å for Sr", "note": "The lattice lengths are the unstrained crystal's, and the bare levels the strained film's.", "hse06_gap_eV": 5.27, "r2scan_rvv10_gap_without_spin_orbit_coupling_eV": 4.02, "spin_orbit_coupling_included": true, "bare_ionisation_energy_eV": 7.99, "bare_electron_affinity_eV": 2.72}, "fit": "1 cell of SrGeO₃(11-1) on 4 of InN(10-10), with [1-10] along [1-210], in 81.0 Å² and 248 atoms; the film is strained by +1.2% and −1.9% in the plane and +0.6% along its normal", "values": {"valence_offset_eV": -2.48, "conduction_offset_eV": 2.1, "work_of_separation_J_per_m2": 1.02, "shortest_distance_across_A": 1.9, "interface_dipole_eV": -0.39, "alignment": "straddling (type I), with the lower conduction edge in InN and the higher valence edge in InN"}, "standard_errors": {}, "definitions": {"valence_offset_eV": "The film's valence edge less the substrate's.", "conduction_offset_eV": "The film's conduction edge less the substrate's.", "work_of_separation_J_per_m2": "The energy to part the interface into two relaxed slabs, with the film still strained.", "shortest_distance_across_A": "The shortest distance between an atom of the substrate and one of the film.", "interface_dipole_eV": "How far joining raises the film's levels against the substrate's, from where a common vacuum level puts them."}, "search": ["the learned potential PET-MAD, with D3's dispersion, relaxed 32 placings, and has a work of separation of 0.98 J/m² for this one", "InN ends, before relaxing and in one cell of its face, in InN, InN at 1.0 Å", "SrGeO₃ ends, before relaxing and in one cell of its face, in O, GeO₂ at 1.2 Å, Sr₂ at 1.7 Å, O₂ at 2.0 Å (the cut goes through a plane of Sr₂O₂, and leaves it partly filled, with O)"], "other_endings": [], "bonding": "shortest distance across 1.90 Å (Ge–N, the film's atom first); contacts within 1.17 times their covalent radii and 0.7 Å of both atoms' shortest: Ge–N 1.2 per nm² at 1.90 Å, O–In 3.7 per nm² at 2.08–2.31 Å, Sr–N 2.5 per nm² at 2.68–3.03 Å", "structure": {"cell_A": [[7.081, 0.0, 0.0], [0.0, 11.446, 0.0], [0.0, 0.0, 61.44]], "symbols": "In N In N In N In N In N In N In N In N In N In N In N In N In N In N In N In N In N In N In N In N In N In N In N In N In N In N In N In N In N In N In N In N In N In N In N In N In N In N In N In N In N In N In N In N In N In N In N In N In N In N In N In N In N In N In N In N In N In N In N In N In N In N In N In N O Ge O O Sr Sr O O O Ge Ge O O O Sr Sr O O O Ge Ge O O O Sr Sr O O O Ge Ge O O O Sr Sr O O O Ge Ge O O O Sr Sr O O O Ge Ge O O O Sr Sr O O O Ge Ge O O O Sr Sr O O O Ge Ge O O O Sr Sr O O O Ge Ge O O O Sr Sr O O O Ge Ge O O O Sr Sr O O O Ge Ge O O O Sr Sr O O O Ge Ge O O O Sr Sr O O Ge O", "substrate_atoms": 128, "positions_from_the_learned_potential_A": [[1.77, 11.27, 7.25], [1.77, 3.54, 6.96], [7.08, 2.88, 7.89], [7.08, 0.72, 7.97], [3.54, 11.44, 10.07], [3.54, 3.56, 10.01], [1.77, 2.89, 11.02], [1.77, 0.71, 11.03], [1.77, 0.01, 13.08], [1.77, 3.57, 13.08], [0.0, 2.87, 14.1], [0.0, 0.7, 14.1], [3.54, 0.01, 16.14], [3.54, 3.57, 16.14], [1.77, 2.87, 17.17], [1.77, 0.7, 17.17], [1.77, 0.01, 19.21], [1.77, 3.57, 19.21], [0.0, 2.87, 20.23], [0.0, 0.7, 20.23], [3.54, 0.01, 22.28], [3.54, 3.57, 22.28], [1.77, 2.87, 23.3], [1.77, 0.7, 23.3], [1.75, 0.02, 25.37], [1.77, 3.56, 25.33], [7.06, 2.82, 26.29], [7.08, 0.66, 26.47], [3.49, 0.1, 28.47], [3.7, 3.56, 28.23], [1.79, 2.95, 28.99], [1.8, 0.89, 29.54], [1.77, 5.55, 7.25], [1.77, 9.26, 6.96], [7.08, 8.6, 7.89], [7.08, 6.45, 7.97], [3.54, 5.71, 10.07], [3.54, 9.28, 10.01], [1.77, 8.61, 11.02], [1.77, 6.44, 11.03], [1.77, 5.73, 13.08], [1.77, 9.29, 13.08], [0.0, 8.6, 14.1], [0.0, 6.43, 14.1], [3.54, 5.73, 16.14], [3.54, 9.29, 16.14], [1.77, 8.6, 17.17], [1.77, 6.43, 17.17], [1.77, 5.73, 19.21], [1.77, 9.29, 19.21], [0.0, 8.6, 20.23], [0.0, 6.43, 20.23], [3.54, 5.73, 22.28], [3.54, 9.29, 22.28], [1.77, 8.6, 23.3], [1.77, 6.43, 23.3], [1.76, 5.74, 25.35], [1.74, 9.3, 25.35], [0.0, 8.64, 26.45], [0.0, 6.48, 26.35], [3.7, 5.7, 28.3], [3.4, 9.36, 28.4], [1.85, 8.32, 29.41], [1.82, 6.16, 29.16], [5.31, 11.27, 7.25], [5.31, 3.54, 6.96], [3.54, 2.88, 7.89], [3.54, 0.72, 7.97], [7.08, 11.44, 10.07], [7.08, 3.56, 10.01], [5.31, 2.89, 11.02], [5.31, 0.71, 11.03], [5.31, 0.01, 13.08], [5.31, 3.57, 13.08], [3.54, 2.87, 14.1], [3.54, 0.7, 14.1], [7.08, 0.01, 16.14], [7.08, 3.57, 16.14], [5.31, 2.87, 17.17], [5.31, 0.7, 17.17], [5.31, 0.01, 19.21], [5.31, 3.57, 19.21], [3.54, 2.87, 20.23], [3.54, 0.7, 20.23], [7.08, 0.01, 22.28], [7.08, 3.57, 22.28], [5.31, 2.87, 23.3], [5.31, 0.7, 23.3], [5.33, 0.01, 25.37], [5.34, 3.6, 25.28], [3.59, 2.84, 26.24], [3.54, 0.68, 26.36], [0.02, 0.07, 28.66], [7.01, 3.63, 28.28], [5.39, 2.79, 29.32], [5.24, 0.7, 29.56], [5.31, 5.55, 7.25], [5.31, 9.26, 6.96], [3.54, 8.6, 7.89], [3.54, 6.45, 7.97], [7.08, 5.71, 10.07], [7.08, 9.28, 10.01], [5.31, 8.61, 11.02], [5.31, 6.44, 11.03], [5.31, 5.73, 13.08], [5.31, 9.29, 13.08], [3.54, 8.6, 14.1], [3.54, 6.43, 14.1], [7.08, 5.73, 16.14], [7.08, 9.29, 16.14], [5.31, 8.6, 17.17], [5.31, 6.43, 17.17], [5.31, 5.73, 19.21], [5.31, 9.29, 19.21], [3.54, 8.6, 20.23], [3.54, 6.43, 20.23], [7.08, 5.73, 22.28], [7.08, 9.29, 22.28], [5.31, 8.6, 23.3], [5.31, 6.43, 23.3], [5.33, 5.77, 25.33], [5.32, 9.29, 25.37], [3.52, 8.62, 26.34], [3.55, 6.46, 26.29], [6.94, 5.77, 28.4], [0.05, 9.3, 28.64], [5.17, 8.69, 29.3], [5.27, 6.61, 29.38], [0.68, 3.39, 54.48], [1.19, 2.06, 53.57], [0.96, 0.36, 53.49], [3.0, 2.05, 53.32], [3.23, 10.98, 52.84], [6.73, 4.86, 52.89], [5.48, 9.87, 52.63], [4.65, 4.13, 52.25], [0.42, 2.53, 51.94], [3.93, 2.62, 51.94], [5.32, 8.5, 51.64], [5.79, 6.86, 51.8], [3.52, 8.36, 51.43], [4.57, 1.12, 51.36], [6.8, 0.1, 51.2], [3.31, 5.78, 50.92], [1.95, 10.54, 50.7], [2.91, 3.12, 50.54], [0.85, 4.89, 50.58], [1.13, 3.18, 50.44], [2.56, 9.06, 50.07], [6.07, 8.95, 50.05], [1.86, 7.63, 49.45], [0.78, 1.99, 49.27], [6.83, 6.58, 49.1], [3.26, 0.89, 49.04], [4.36, 5.61, 48.81], [3.59, 9.6, 48.71], [5.73, 11.31, 48.55], [5.38, 9.64, 48.54], [4.65, 4.32, 47.71], [4.3, 2.65, 47.69], [6.44, 4.35, 47.54], [5.69, 8.41, 47.37], [6.77, 1.63, 47.18], [3.2, 7.41, 47.13], [2.16, 0.56, 46.89], [1.09, 6.31, 46.76], [3.92, 4.91, 46.17], [0.38, 4.88, 46.16], [1.81, 10.8, 45.74], [2.15, 9.13, 45.71], [0.02, 10.86, 45.59], [1.03, 3.42, 45.53], [3.23, 2.44, 45.19], [6.77, 8.16, 45.19], [5.43, 1.46, 44.86], [6.44, 5.46, 44.8], [4.31, 7.19, 44.68], [4.65, 5.52, 44.64], [6.08, 0.0, 44.23], [2.54, 11.41, 44.21], [5.37, 10.02, 43.62], [4.3, 4.31, 43.49], [3.26, 8.91, 43.26], [6.77, 3.25, 43.21], [0.77, 7.91, 43.01], [0.02, 0.53, 42.85], [2.17, 2.23, 42.69], [1.81, 0.56, 42.68], [1.09, 6.68, 41.87], [0.73, 5.01, 41.85], [2.88, 6.71, 41.7], [2.13, 10.77, 41.53], [3.2, 4.0, 41.34], [6.72, 9.77, 41.28], [5.68, 2.92, 41.05], [4.6, 8.67, 40.92], [0.36, 7.27, 40.33], [3.9, 7.24, 40.32], [5.33, 1.72, 39.9], [5.67, 0.04, 39.87], [3.54, 1.78, 39.75], [4.55, 5.78, 39.69], [6.75, 4.8, 39.35], [3.21, 10.52, 39.35], [1.86, 3.82, 39.02], [2.87, 7.82, 38.96], [0.74, 9.55, 38.84], [1.08, 7.88, 38.8], [2.51, 2.36, 38.39], [6.06, 2.32, 38.37], [1.81, 0.94, 37.78], [0.73, 6.67, 37.65], [6.77, 11.27, 37.42], [3.21, 5.61, 37.37], [4.28, 10.27, 37.17], [3.53, 2.9, 37.01], [5.69, 4.59, 36.85], [5.32, 2.92, 36.84], [4.65, 9.05, 36.03], [4.3, 7.37, 36.0], [6.42, 9.18, 35.93], [5.67, 1.66, 35.7], [6.76, 6.26, 35.53], [3.21, 0.75, 35.46], [1.91, 5.01, 35.39], [1.12, 11.09, 35.06], [4.05, 9.58, 34.38], [0.43, 9.6, 34.58], [1.74, 4.1, 33.94], [2.18, 2.41, 33.79], [7.02, 3.9, 33.69], [1.0, 8.05, 34.14], [3.25, 7.26, 33.57], [6.82, 1.41, 33.59], [5.36, 6.0, 33.17], [6.61, 10.13, 33.11], [4.49, 0.45, 33.1], [4.83, 10.23, 32.89], [6.05, 4.63, 32.35], [2.28, 5.29, 32.77], [5.33, 3.25, 31.58], [4.59, 9.1, 31.61], [3.28, 1.82, 31.58], [6.69, 7.7, 31.97], [0.03, 5.4, 31.18], [1.96, 7.44, 31.4], [1.82, 5.57, 30.98], [2.28, 3.86, 30.79]], "relaxed_positions_A": [[1.77, 11.27, 7.25], [1.77, 3.54, 6.96], [7.08, 2.88, 7.89], [7.08, 0.72, 7.97], [3.54, 11.44, 10.07], [3.54, 3.56, 10.01], [1.77, 2.89, 11.02], [1.77, 0.71, 11.03], [1.77, 0.01, 13.08], [1.77, 3.57, 13.08], [0.0, 2.87, 14.1], [0.0, 0.7, 14.1], [3.54, 0.01, 16.14], [3.54, 3.57, 16.14], [1.77, 2.87, 17.17], [1.77, 0.7, 17.17], [1.77, 0.01, 19.21], [1.77, 3.57, 19.21], [0.0, 2.87, 20.23], [0.0, 0.7, 20.23], [3.54, 0.01, 22.28], [3.54, 3.57, 22.28], [1.77, 2.87, 23.3], [1.77, 0.7, 23.3], [1.75, 0.02, 25.37], [1.77, 3.56, 25.35], [7.06, 2.82, 26.29], [7.08, 0.66, 26.47], [3.49, 0.09, 28.48], [3.71, 3.54, 28.25], [1.79, 2.94, 29.0], [1.8, 0.87, 29.55], [1.77, 5.55, 7.25], [1.77, 9.26, 6.96], [7.08, 8.6, 7.89], [7.08, 6.45, 7.97], [3.54, 5.71, 10.07], [3.54, 9.28, 10.01], [1.77, 8.61, 11.02], [1.77, 6.44, 11.03], [1.77, 5.73, 13.08], [1.77, 9.29, 13.08], [0.0, 8.6, 14.1], [0.0, 6.43, 14.1], [3.54, 5.73, 16.14], [3.54, 9.29, 16.14], [1.77, 8.6, 17.17], [1.77, 6.43, 17.17], [1.77, 5.73, 19.21], [1.77, 9.29, 19.21], [0.0, 8.6, 20.23], [0.0, 6.43, 20.23], [3.54, 5.73, 22.28], [3.54, 9.29, 22.28], [1.77, 8.6, 23.3], [1.77, 6.43, 23.3], [1.76, 5.74, 25.35], [1.73, 9.3, 25.35], [0.0, 8.63, 26.44], [-0.0, 6.47, 26.36], [3.7, 5.68, 28.31], [3.4, 9.36, 28.39], [1.84, 8.3, 29.39], [1.81, 6.14, 29.17], [5.31, 11.27, 7.25], [5.31, 3.54, 6.96], [3.54, 2.88, 7.89], [3.54, 0.72, 7.97], [7.08, 11.44, 10.07], [7.08, 3.56, 10.01], [5.31, 2.89, 11.02], [5.31, 0.71, 11.03], [5.31, 0.01, 13.08], [5.31, 3.57, 13.08], [3.54, 2.87, 14.1], [3.54, 0.7, 14.1], [7.08, 0.01, 16.14], [7.08, 3.57, 16.14], [5.31, 2.87, 17.17], [5.31, 0.7, 17.17], [5.31, 0.01, 19.21], [5.31, 3.57, 19.21], [3.54, 2.87, 20.23], [3.54, 0.7, 20.23], [7.08, 0.01, 22.28], [7.08, 3.57, 22.28], [5.31, 2.87, 23.3], [5.31, 0.7, 23.3], [5.33, 0.0, 25.37], [5.34, 3.6, 25.29], [3.59, 2.83, 26.25], [3.54, 0.68, 26.36], [0.03, 0.06, 28.66], [7.01, 3.62, 28.29], [5.4, 2.78, 29.34], [5.25, 0.68, 29.59], [5.31, 5.55, 7.25], [5.31, 9.26, 6.96], [3.54, 8.6, 7.89], [3.54, 6.45, 7.97], [7.08, 5.71, 10.07], [7.08, 9.28, 10.01], [5.31, 8.61, 11.02], [5.31, 6.44, 11.03], [5.31, 5.73, 13.08], [5.31, 9.29, 13.08], [3.54, 8.6, 14.1], [3.54, 6.43, 14.1], [7.08, 5.73, 16.14], [7.08, 9.29, 16.14], [5.31, 8.6, 17.17], [5.31, 6.43, 17.17], [5.31, 5.73, 19.21], [5.31, 9.29, 19.21], [3.54, 8.6, 20.23], [3.54, 6.43, 20.23], [7.08, 5.73, 22.28], [7.08, 9.29, 22.28], [5.31, 8.6, 23.3], [5.31, 6.43, 23.3], [5.33, 5.77, 25.32], [5.32, 9.29, 25.38], [3.51, 8.61, 26.33], [3.55, 6.46, 26.3], [6.93, 5.76, 28.4], [0.04, 9.29, 28.63], [5.16, 8.67, 29.29], [5.26, 6.59, 29.43], [0.68, 3.4, 54.46], [1.19, 2.08, 53.55], [0.96, 0.38, 53.47], [3.0, 2.06, 53.3], [3.23, 10.99, 52.82], [6.73, 4.87, 52.86], [5.48, 9.89, 52.61], [4.65, 4.15, 52.23], [0.42, 2.55, 51.92], [3.93, 2.63, 51.92], [5.32, 8.52, 51.62], [5.79, 6.87, 51.78], [3.52, 8.38, 51.41], [4.57, 1.14, 51.33], [6.8, 0.12, 51.18], [3.31, 5.79, 50.89], [1.95, 10.56, 50.67], [2.91, 3.13, 50.52], [0.85, 4.91, 50.56], [1.12, 3.2, 50.42], [2.56, 9.07, 50.05], [6.06, 8.96, 50.03], [1.86, 7.64, 49.43], [0.78, 2.01, 49.25], [6.83, 6.59, 49.08], [3.26, 0.91, 49.02], [4.36, 5.62, 48.79], [3.59, 9.61, 48.69], [5.73, 11.33, 48.53], [5.38, 9.66, 48.51], [4.65, 4.33, 47.69], [4.3, 2.66, 47.67], [6.44, 4.36, 47.52], [5.69, 8.42, 47.35], [6.77, 1.65, 47.16], [3.2, 7.43, 47.1], [2.16, 0.58, 46.87], [1.09, 6.32, 46.74], [3.92, 4.92, 46.15], [0.38, 4.89, 46.14], [1.81, 10.82, 45.72], [2.15, 9.14, 45.69], [0.02, 10.88, 45.56], [1.03, 3.43, 45.51], [3.23, 2.45, 45.17], [6.77, 8.18, 45.17], [5.43, 1.47, 44.83], [6.44, 5.47, 44.78], [4.31, 7.21, 44.66], [4.65, 5.54, 44.62], [6.08, 0.02, 44.21], [2.54, 11.42, 44.19], [5.37, 10.04, 43.6], [4.3, 4.32, 43.47], [3.26, 8.93, 43.24], [6.77, 3.26, 43.19], [0.77, 7.93, 42.99], [0.02, 0.55, 42.83], [2.17, 2.24, 42.67], [1.81, 0.57, 42.66], [1.09, 6.69, 41.85], [0.73, 5.03, 41.83], [2.88, 6.72, 41.68], [2.13, 10.79, 41.51], [3.2, 4.01, 41.32], [6.72, 9.79, 41.26], [5.68, 2.94, 41.03], [4.6, 8.68, 40.9], [0.36, 7.28, 40.31], [3.9, 7.25, 40.29], [5.33, 1.73, 39.88], [5.67, 0.06, 39.85], [3.54, 1.79, 39.72], [4.55, 5.79, 39.67], [6.75, 4.82, 39.33], [3.21, 10.54, 39.33], [1.86, 3.83, 38.99], [2.87, 7.83, 38.94], [0.74, 9.57, 38.81], [1.08, 7.9, 38.78], [2.51, 2.38, 38.37], [6.05, 2.34, 38.35], [1.81, 0.95, 37.76], [0.73, 6.69, 37.63], [6.77, 11.29, 37.4], [3.21, 5.62, 37.35], [4.28, 10.29, 37.15], [3.53, 2.91, 36.99], [5.69, 4.6, 36.83], [5.32, 2.93, 36.82], [4.64, 9.05, 36.01], [4.29, 7.38, 35.99], [6.43, 9.18, 35.92], [5.67, 1.67, 35.69], [6.77, 6.25, 35.49], [3.22, 0.75, 35.43], [1.89, 4.97, 35.43], [1.11, 11.1, 35.07], [4.04, 9.6, 34.39], [0.43, 9.61, 34.58], [1.73, 4.1, 33.96], [2.18, 2.42, 33.79], [7.01, 3.92, 33.71], [1.02, 8.06, 34.13], [3.27, 7.31, 33.5], [6.8, 1.43, 33.56], [5.37, 6.02, 33.19], [6.61, 10.14, 33.11], [4.48, 0.46, 33.11], [4.83, 10.24, 32.89], [6.05, 4.64, 32.36], [2.26, 5.32, 32.8], [5.34, 3.24, 31.61], [4.57, 9.08, 31.64], [3.28, 1.81, 31.58], [6.7, 7.72, 31.96], [0.02, 5.41, 31.2], [1.95, 7.45, 31.39], [1.81, 5.57, 30.99], [2.26, 3.85, 30.81]], "largest_force_eV_per_A": 0.047}, "notes_on_the_results": {"warnings": ["r²SCAN all but closes InN's gap, so its edges are less sure.", "SrGeO₃'s bare levels, and so the dipole, are those of its partly filled plane, and may be far from a real surface's. So may the line-up, where the crystals hardly bond."]}, "run_times": ["structure search with the learned potential PET-MAD and D3 (248 atoms): 776 s on 16 vCPUs (AMD EPYC).", "r²SCAN+rVV10 potentials and edges of a bulk crystal in our DFT code, 2 runs (4 to 30 atoms): 4 to 19 s each on 16 vCPUs (AMD EPYC).", "HSE06 band edges of a bulk crystal in our DFT code (4 atoms): 6 s on 16 vCPUs (AMD EPYC).", "HSE06 band edges of a bulk crystal in our DFT code (30 atoms): 25 s on 60 vCPUs (Intel Xeon).", "r²SCAN+rVV10 relaxation of a slab in our DFT code, 3 runs (120 to 248 atoms): 113 to 1,441 s each on 16 vCPUs (Intel Xeon).", "r²SCAN+rVV10 single point of a slab in our DFT code, 3 runs (120 to 248 atoms): 106 to 881 s each on 16 vCPUs (Intel Xeon)."]}